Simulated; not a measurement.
{"series": "Adsorption of the carboxylic acids, RCOOH, on W(110), with half a layer of O in threefold hollows (2×1)", "what_changes": "the group R", "about": "These values are gathered from the members' own records, and the series may have further members that aren't given here. A pair of members is compared in the methods that have both. The methods disagree on it if two put it in opposite orders, each by more than any stated margin, and it's otherwise too close to tell if one is within that margin. Signs are counted likewise. A percentage is null where the mean size is within the margin. Agreement between methods doesn't show that they're right.", "quantities": [{"quantity": "adsorption energy, in eV", "methods_and_checks": ["Plane-wave PAW DFT, with one adsorbate in a periodic slab's cell. A learned potential proposed the poses, r²SCAN+rVV10 relaxed the best, and the other functionals took its lowest structure, which they relaxed again on metals and left as it was elsewhere, so another form may be lower in them. Each value is for the lowest structure found in which the adsorbate stays whole, counted from the clean slab and the free adsorbate, and is negative for binding. A member that reacted in every start, or in effect in its lowest structure, is missing. Reactions weren't searched for and no barrier was calculated, so a member with no remark on a lower product may be only metastable too. Members can also differ in their cell, as each one's coverage shows, and unlike surfaces in their slab's thickness and in how fully they're ended."], "members": [{"member": "HCOOH", "note": "0.9 per nm²; C bonded to the surface's W at 2.18 Å; the search also met a lower product of a reaction, at -2.22 eV in r²SCAN+rVV10; its class is unchecked against measurements", "r²SCAN+rVV10": -1.31, "rev-vdW-DF2": -1.06, "vdW-DF2": -0.43}, {"member": "AcOH", "note": "0.9 per nm²; O bonded to the surface's W at 2.19 Å, hydrogen-bonded; its class is unchecked against measurements", "r²SCAN+rVV10": -1.34, "rev-vdW-DF2": -1.15, "vdW-DF2": -0.84}, {"member": "EtCOOH", "note": "0.9 per nm²; O bonded to the surface's W at 2.19 Å, hydrogen-bonded; its class is unchecked against measurements", "r²SCAN+rVV10": -1.39, "rev-vdW-DF2": -1.21, "vdW-DF2": -0.92}, {"member": "CF3COOH", "note": "0.9 per nm²; C bonded to the surface's W at 2.21 Å; its class is unchecked against measurements", "r²SCAN+rVV10": -1.52, "rev-vdW-DF2": -1.2, "vdW-DF2": -0.61}], "agreement": {"margin": 0.05, "all methods": {"on_each_member's_sign": {"agree": 4, "disagree": 0}, "on_each_pair's_order": {"agree": 2, "disagree": 2, "too_close_to_tell": 2}}, "rev-vdW-DF2 against r²SCAN+rVV10": {"on_each_member's_sign": {"agree": 4, "disagree": 0}, "on_each_pair's_order": {"agree": 2, "disagree": 0, "too_close_to_tell": 4}, "mean_difference": 0.235, "mean_absolute_difference_as_percent_of_the_mean_size": 16.9, "mean_absolute_difference_in_changes_between_members_as_percent_of_their_mean_size": 70.6}, "vdW-DF2 against r²SCAN+rVV10": {"on_each_member's_sign": {"agree": 4, "disagree": 0}, "on_each_pair's_order": {"agree": 2, "disagree": 2, "too_close_to_tell": 2}, "mean_difference": 0.69, "mean_absolute_difference_as_percent_of_the_mean_size": 49.6, "mean_absolute_difference_in_changes_between_members_as_percent_of_their_mean_size": 250.0}}}]}